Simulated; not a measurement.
{"property": "local vibrational modes of a defect", "host": "wurtzite ZnO", "formula": "ZnO", "defect": "N on a site of O paired with a vacancy of O", "symbol": "N_O–v_O", "charge": "-1", "space_group_of_the_host": "P6_3mc", "series": ["Local modes of N on a site of O paired with another defect, in wurtzite ZnO", "Local modes of N_O–v_O in wurtzite ZnO, by charge", "Local modes of N_O–v_O(-1) across hosts"], "method": "Every value is calculated by DFT, and not measured, in the plane-wave PAW program VASP 6.6.1, and is in the meta-GGA r²SCAN unless it's under another method's name. The cell has 72 sites, on the lattice of r²SCAN in our DFT code, with one mean-value k-point, a cutoff of 500 eV and the PAW files N_GW_new, O_GW_new and Zn_GW. Its charge has a uniform background, and its forces no correction for that. Each run began with a rough one in PBEsol, from neutral atoms, whose mismatch in charge can set off a BRMIX warning there. The form and spin that it starts from were the lowest at this charge in HSE06, in a search of many sites, shapes and spins in our DFT code, on an earlier build, in which this charge is stable for some Fermi levels. That leaves out states whose carrier spreads into the host's bands. Such a search misses a lower form in about 4% of cases. r²SCAN relaxed that start, and moved the light atom (N#1) by ±0.02 Å along three axes. The other force constants began as the perfect supercell's in r²SCAN, with guessed springs for new bonds. Those that a local mode needs were then calculated, by further moves along it, until at least 95% of it lay along calculated moves. That analysis is by our own code. To compare methods, the screened hybrid HSE06 and the GGAs PBEsol and RPBE were each set to relax the defect in that cell, and to move it there along the highest of those modes, up to three (only the highest of a degenerate set), allowing for a small change in their shape. All keep that one lattice. Each method's own would change its values. There is no dispersion term, spin–orbit coupling, temperature or zero-point expansion of the lattice.", "lab_check": "For modes of heavier atoms, r²SCAN passed a check against 45 measured lines in semiconductors, with none in an oxide. It found no mode for one. Its harmonic values of the rest were 2.0% off on average and 9% at worst, and its changes between defects in one host were 8% off, with the right sign in 269 of the 270 that were over 3%. HSE06 was about 2% off, and PBEsol and RPBE 3 to 4% too low. Over both H and heavier atoms, 45 isotope shifts were 4.6% off. Most of the measured lines were read in abstracts, reviews and tables, and no mode in a gap of the host's bands was among them.", "known_error": "In 95 defects in oxides, nitrides and other crystals with wide gaps, a cell of about twice this size changed local modes by 0.5% on average and 2.6% at most, but for one that relaxed otherwise. A 2×2×2 k-mesh changed those of about 120 defects by 0.2% on average and 3% at most. Harder PAW files at 950 eV changed 115 defects' modes by 0.5% on average and 7% at most. Moving every atom changed three defects' by at most 0.2%. A mode near a band's edge can count as local in one cell and not in another, and one can be missed if it's weakly localised, above all in a gap, or if it lies mostly on a displaced neighbour. Under 1,000 cm⁻¹ HSE06's values, which come from its forces, are now and then rough. ", "definitions": "A local mode here lies outside the perfect crystal's phonon bands (over 1% above their top, or in a gap and 2.5% clear of them), and has at least 30% of its kinetic energy on the light atoms and their neighbours. The defect's other atoms may have modes of their own, which are given apart, and only where they were calculated and lie over 2% above the bands. The point group is that of the atoms within about 3 Å of the defect, to 0.05 Å. Modes that it makes degenerate are given as one, at their mean, since the cell's shape and its k-points can split them, and can lower the point group too. Wavenumbers are harmonic unless they're called anharmonic, and are for each element's commonest isotope. Whether a mode shows in infrared absorption or Raman scattering isn't calculated. A light atom's force constants and own wavenumbers are with every other atom held, along its three principal axes, and aren't lines of a spectrum. Its quartiles are those of the wavenumbers among which its kinetic energy along that axis is shared once all atoms move. Inside the host's bands these are rough, since they rest mostly on the perfect crystal's force constants, and are no sharp lines. A small v is a vacancy.", "structure_in_r²SCAN": {"shape": "One N lies on a 4-fold site of O, with 4 Zn at 1.91 to 1.93 Å. A 4-fold site of O is empty, 3.13 Å from the N.", "point_group": "Cs", "atoms_Å": {"N#1": "0.000 0.000 0.000", "Zn#2": "1.608 -0.881 0.554", "Zn#3": "0.027 1.833 0.550", "Zn#4": "-1.542 -0.894 0.707", "Zn#5": "0.024 0.029 -1.926"}, "largest_force_left_eV/Å": 0.009}, "electrons_in_r²SCAN": {"net_spin_μB": 0, "least_gap_within_one_spin_at_the_k_point_eV": 1.9, "energies_of_other_net_spins_above_it_unrelaxed_eV": {"2 μB": 1.96}}, "top_of_the_host's_phonon_bands_in_r²SCAN": "584 cm⁻¹, from the force constants of a perfect cell of 140 sites. Those lack the long-range field of the longest longitudinal optical waves, which may lie higher, or in a gap. Without that field a gap among the optical bands can also close, and a mode in it then isn't listed.", "local_modes": [{"r²SCAN_wavenumber_cm⁻¹": 637, "degeneracy": 1, "lies": "9% above the host's phonon bands", "shares_of_its_kinetic_energy": {"N#1": 0.83, "Zn#4": 0.04, "Zn#3": 0.04}, "moves_for_a_longest_of_1": {"N#1": "0.47 0.86 -0.18", "Zn#3": "0.00 -0.09 -0.02", "Zn#4": "-0.08 -0.05 0.04"}, "changes_of_bonds_with_those_moves": {"N#1–Zn#3": -0.88, "N#1–Zn#4": 0.95, "N#1–Zn#5": -0.22}, "direction_of_N#1's_move": "79° from the c axis", "isotopes_in_r²SCAN": [{"change": "¹⁵N in place of ¹⁴N at N#1", "wavenumber_cm⁻¹": 619, "shift_cm⁻¹": -17.7}], "by_method_cm⁻¹": {"r²SCAN": 637, "HSE06": 653, "PBEsol": 620, "RPBE": 629}, "methods'_range_as_%_of_their_mean": 5.2}, {"r²SCAN_wavenumber_cm⁻¹": 636, "degeneracy": 1, "lies": "9% above the host's phonon bands", "motion": "It mainly stretches Zn#2–N#1.", "shares_of_its_kinetic_energy": {"N#1": 0.83, "Zn#2": 0.05}, "moves_for_a_longest_of_1": {"N#1": "-0.87 0.49 0.07", "Zn#2": "0.10 -0.05 0.03", "Zn#3": "0.00 -0.06 -0.02", "Zn#4": "0.05 0.03 -0.02"}, "changes_of_bonds_with_those_moves": {"N#1–Zn#3": -0.54, "N#1–Zn#2": 1.05, "N#1–Zn#4": -0.55}, "direction_of_N#1's_move": "86° from the c axis", "isotopes_in_r²SCAN": [{"change": "¹⁵N in place of ¹⁴N at N#1", "wavenumber_cm⁻¹": 618, "shift_cm⁻¹": -17.7}], "by_method_cm⁻¹": {"r²SCAN": 636, "HSE06": 649, "PBEsol": 619, "RPBE": 626}, "methods'_range_as_%_of_their_mean": 4.7}, {"r²SCAN_wavenumber_cm⁻¹": 607, "degeneracy": 1, "lies": "4% above the host's phonon bands, but so near them that the longest longitudinal optical waves, which the cell lacks, may reach it", "motion": "It mainly stretches Zn#5–N#1.", "shares_of_its_kinetic_energy": {"N#1": 0.78, "Zn#5": 0.05}, "moves_for_a_longest_of_1": {"N#1": "0.15 0.12 0.98", "Zn#2": "-0.05 0.02 -0.02", "Zn#3": "0.00 -0.06 -0.02", "Zn#5": "0.00 0.00 -0.11"}, "changes_of_bonds_with_those_moves": {"N#1–Zn#3": -0.47, "N#1–Zn#2": -0.41, "N#1–Zn#4": -0.22, "N#1–Zn#5": 1.09}, "direction_of_N#1's_move": "11° from the c axis", "isotopes_in_r²SCAN": [{"change": "¹⁵N in place of ¹⁴N at N#1", "wavenumber_cm⁻¹": 592, "shift_cm⁻¹": -15.5}], "by_method_cm⁻¹": {"r²SCAN": 607, "HSE06": 616, "PBEsol": 591, "RPBE": 602}, "methods'_range_as_%_of_their_mean": 4.1}], "light_atoms_in_r²SCAN": [{"atom": "N#1", "neighbours_Å": {"Zn#3": 1.915, "Zn#2": 1.915, "Zn#4": 1.917, "Zn#5": 1.927}, "principal_axes": [{"axis": "0.17 0.97 -0.16", "force_constant_eV/Å²": 18.3, "own_wavenumber_cm⁻¹": 597, "quartiles_cm⁻¹": [640, 640, 640]}, {"axis": "0.97 -0.19 -0.13", "force_constant_eV/Å²": 18.3, "own_wavenumber_cm⁻¹": 596, "quartiles_cm⁻¹": [640, 640, 640]}, {"axis": "-0.15 -0.13 -0.98", "force_constant_eV/Å²": 16.3, "own_wavenumber_cm⁻¹": 563, "quartiles_cm⁻¹": [610, 610, 610]}]}], "bonds_by_method_Å": {"mean from N#1 to Zn#3, Zn#2, Zn#4 and Zn#5": {"r²SCAN": 1.918, "HSE06": 1.917, "PBEsol": 1.915, "RPBE": 1.92}}, "host_crystal": {"primitive_cell_Å": ["3.2354 0.0000 0.0000", "-1.6177 2.8020 0.0000", "0.0000 0.0000 5.2115"], "supercell_matrices": {"72 sites": [[-1, -3, -1], [1, 3, -1], [3, 0, -1]]}}, "run_times": ["r²SCAN relaxation, force constants and local modes, in VASP, in the small cell (71 atoms): 4,562 s on 16 vCPUs (Intel Xeon).", "HSE06 relaxation and displacements, in VASP, in the small cell (71 atoms): 2,515 s on 32 vCPUs (Intel Xeon).", "PBEsol relaxation and displacements, in VASP, in the small cell (71 atoms): 549 s on 16 vCPUs (AMD EPYC).", "RPBE relaxation and displacements, in VASP, in the small cell (71 atoms): 633 s on 16 vCPUs (Intel Xeon).", "r²SCAN single point at another spin, in VASP, in the small cell (71 atoms): 321 s on 16 vCPUs (AMD EPYC)."]}